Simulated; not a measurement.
{"series": "Ordered monolayers: R = octyl; bare Pd(111); 3.81 molecules per nm²", "what_changes": "the head", "about": "These values are gathered from the members' own records, and the series may have further members that aren't given here. A pair of members is compared in the methods that have both. The methods disagree on it if two put it in opposite orders, each by more than any stated margin, and it's otherwise too close to tell if one is within that margin. Signs are counted likewise. A percentage is null where the mean size is within the margin. Agreement between methods doesn't show that they're right.", "quantities": [{"quantity": "the energy of the equation, per molecule, in eV", "methods_and_checks": ["Plane-wave PAW DFT in VASP 6.6.1, at 0 K with no vibrations. rev-vdW-DF2 relaxed the structures, and r²SCAN+rVV10, optB88-vdW and BEEF-vdW are single points on those. These calculations missed our marks against measured monolayers, as their changes of work function are off by 69 to 87%, mostly too negative, and their energies are unchecked. A second, harder search of 55 random layers found a packing over 0.1 eV lower for 3 of them, by up to 0.3 eV (16%). It moved their changes of work function, which depend strongly on the packing, by about 0.14 eV (12%) on average, and by up to 1.6 eV."], "members": [{"member": "R–COOH → RCOO* + ½ H₂", "rev-vdW-DF2": -0.94, "r²SCAN+rVV10": -1.09, "optB88-vdW": -1.29, "BEEF-vdW": -0.5}, {"member": "R–NH₂ → RNH₂*", "rev-vdW-DF2": -1.59, "r²SCAN+rVV10": -1.73, "optB88-vdW": -1.85, "BEEF-vdW": -1.0}, {"member": "R–PO(OH)₂ → RPO₃H* + ½ H₂", "note": "A run with spin in rev-vdW-DF2, on the relaxations' k-points, kept 0.3 μB a cell, which the values leave out.", "rev-vdW-DF2": -1.63, "r²SCAN+rVV10": -1.88, "optB88-vdW": -2.02, "BEEF-vdW": -0.96}, {"member": "R–SH → RS* + ½ H₂", "rev-vdW-DF2": -2.27, "r²SCAN+rVV10": -2.46, "optB88-vdW": -2.46, "BEEF-vdW": -1.62}], "agreement": {"margin": 0.1, "all methods": {"on_each_member's_sign": {"agree": 4, "disagree": 0}, "on_each_pair's_order": {"agree": 5, "disagree": 0, "too_close_to_tell": 1}}, "r²SCAN+rVV10 against rev-vdW-DF2": {"on_each_member's_sign": {"agree": 4, "disagree": 0}, "on_each_pair's_order": {"agree": 5, "disagree": 0, "too_close_to_tell": 1}, "mean_difference": -0.182, "mean_absolute_difference_as_percent_of_the_mean_size": 11.4, "mean_absolute_difference_in_changes_between_members_as_percent_of_their_mean_size": 9.2}, "optB88-vdW against rev-vdW-DF2": {"on_each_member's_sign": {"agree": 4, "disagree": 0}, "on_each_pair's_order": {"agree": 5, "disagree": 0, "too_close_to_tell": 1}, "mean_difference": -0.298, "mean_absolute_difference_as_percent_of_the_mean_size": 18.5, "mean_absolute_difference_in_changes_between_members_as_percent_of_their_mean_size": 17.1}, "BEEF-vdW against rev-vdW-DF2": {"on_each_member's_sign": {"agree": 4, "disagree": 0}, "on_each_pair's_order": {"agree": 5, "disagree": 0, "too_close_to_tell": 1}, "mean_difference": 0.587, "mean_absolute_difference_as_percent_of_the_mean_size": 36.5, "mean_absolute_difference_in_changes_between_members_as_percent_of_their_mean_size": 18.6}}}, {"quantity": "the change of work function, in eV", "methods_and_checks": ["Plane-wave PAW DFT in VASP 6.6.1, at 0 K with no vibrations. rev-vdW-DF2 relaxed the structures, and r²SCAN+rVV10, optB88-vdW and BEEF-vdW are single points on those. These calculations missed our marks against measured monolayers, as their changes of work function are off by 69 to 87%, mostly too negative, and their energies are unchecked. A second, harder search of 55 random layers found a packing over 0.1 eV lower for 3 of them, by up to 0.3 eV (16%). It moved their changes of work function, which depend strongly on the packing, by about 0.14 eV (12%) on average, and by up to 1.6 eV."], "members": [{"member": "R–COOH → RCOO* + ½ H₂", "rev-vdW-DF2": -1.21, "r²SCAN+rVV10": -1.13, "optB88-vdW": -1.18, "BEEF-vdW": -1.0}, {"member": "R–NH₂ → RNH₂*", "rev-vdW-DF2": -2.74, "r²SCAN+rVV10": -2.74, "optB88-vdW": -2.75, "BEEF-vdW": -2.64}, {"member": "R–PO(OH)₂ → RPO₃H* + ½ H₂", "note": "A run with spin in rev-vdW-DF2, on the relaxations' k-points, kept 0.3 μB a cell, which the values leave out.", "rev-vdW-DF2": -1.2, "r²SCAN+rVV10": -1.09, "optB88-vdW": -1.16, "BEEF-vdW": -0.97}, {"member": "R–SH → RS* + ½ H₂", "rev-vdW-DF2": -1.61, "r²SCAN+rVV10": -1.52, "optB88-vdW": -1.59, "BEEF-vdW": -1.42}], "agreement": {"margin": 0.3, "all methods": {"on_each_member's_sign": {"agree": 4, "disagree": 0}, "on_each_pair's_order": {"agree": 5, "disagree": 0, "too_close_to_tell": 1}}, "r²SCAN+rVV10 against rev-vdW-DF2": {"on_each_member's_sign": {"agree": 4, "disagree": 0}, "on_each_pair's_order": {"agree": 5, "disagree": 0, "too_close_to_tell": 1}, "mean_difference": 0.07, "mean_absolute_difference_as_percent_of_the_mean_size": 4.1, "mean_absolute_difference_in_changes_between_members_as_percent_of_their_mean_size": 6.8}, "optB88-vdW against rev-vdW-DF2": {"on_each_member's_sign": {"agree": 4, "disagree": 0}, "on_each_pair's_order": {"agree": 5, "disagree": 0, "too_close_to_tell": 1}, "mean_difference": 0.02, "mean_absolute_difference_as_percent_of_the_mean_size": 1.5, "mean_absolute_difference_in_changes_between_members_as_percent_of_their_mean_size": 3.2}, "BEEF-vdW against rev-vdW-DF2": {"on_each_member's_sign": {"agree": 4, "disagree": 0}, "on_each_pair's_order": {"agree": 5, "disagree": 0, "too_close_to_tell": 1}, "mean_difference": 0.183, "mean_absolute_difference_as_percent_of_the_mean_size": 10.8, "mean_absolute_difference_in_changes_between_members_as_percent_of_their_mean_size": 8.2}}}]}